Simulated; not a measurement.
{"film": "amorphous In–Ga–Zn oxide (In:Ga:Zn = 3:1:1)", "defect": "one F in place of an O", "series": "F atoms in place of O in amorphous In–Ga–Zn oxide (In:Ga:Zn = 3:1:1), from site to site", "method": "Plane-wave PAW DFT in our DFT code, at the one k-point (¼, ¼, ¼) and at the film's own fixed lattice. r²SCAN found the structures, with the middle of a smooth cutoff at 330 eV in the searches and then at 540 eV. HSE06, DD-PBE0 and HISS are single points at those structures, at 510 eV. DD-PBE0 has 1/ε∞ = 0.26 of exact exchange, by the film's calculated ε∞, and HISS is a double range-separated hybrid. An even number of electrons was relaxed without spin, and then tested for a lower magnetic state in r²SCAN, but not in the hybrids. \"HSE06, relaxed\" is no single point, but has each structure converged again in HSE06. At each charge DFT relaxed starting structures about the site. Where a first round of those gave a form of the wanted sort, with an even number of electrons, a learned potential proposed more. The lowest form of that sort was taken, which needn't be the lowest in the cell. Where hops were searched, it then settled, step by step, into any lower minimum that it reaches with its charge kept, either over less than 0.2 eV or, if that minimum is no hop away, by a way no higher than its lowest hop. The film wasn't annealed about it. At +1 it's the ion F⁻ at the chosen O's site, or within 2.5 Å of it. At −1, r²SCAN searched for a form that traps two further electrons on metals, of which one lies within 4.2 Å of that site or of the ion. Where there is none, or the level (+1/−1) lies over the conduction edge, it's a shallow donor as far as this search shows, and any such trap is at most metastable. Its starts had the ion at or beside its site, so that form and level are for an ion that has had no time to diffuse away. Parting into a neutral vacancy and a distant ion is often lower, and is estimated apart, where both were calculated. That adds the vacancy's formation energy to that of the added ion that is its cell's lowest in r²SCAN, with no interaction or barrier. Charge 0 wasn't searched, since all three traps of one electron that we tested gave it to the band in a larger cell. A hop moves the defect by over 1.5 Å, or changes which anions are bonded to each other. It keeps its charge all the way, and in r²SCAN has a barrier back of at least 0.15 eV. Ways on which the charge leaves for a band weren't aimed at, and don't count. A move of under 2.5 Å counts only if the ion both loses a metal and gains one. Changing places with an O was hardly searched. A hop may only cross the void that it's in, and leaving that can take several times as much, so the lowest doesn't show how mobile it is. Its hops were aimed at places between the film's atoms. Most leave its own site vacant, though an O may move in. Those by way of a second vacancy, which may be far lower, weren't searched. A hop's barrier is r²SCAN's highest saddle over the start, with no zero-point energy or correction for images. Where it has several, those within 0.1 eV of that one were tested too, and some lower ones, as where its prefactor is large. Its rate adds the waiting time over any of them that lengthens the wait by a quarter or more in some method. An untested one may still be the slowest. A rate is along that one way, and counts no time in any minimum but the start. A hop's end may fall further. A single hop may be undone, so these aren't the activation energies of diffusion. Climbing-image nudged elastic bands (NEBs) ran towards the likeliest neighbouring minima. A saddle was sought at each hump, and any that converged was relaxed down both sides, until saddles, or NEBs with no hump, joined the two ends, or a few rounds had run. The lowest hops found are given, with each sort of end in turn. Rates are from harmonic transition-state theory with quantum modes and no thermal expansion, times Skodje and Truhlar's tunnelling factor for a parabolic barrier. A prefactor is one saddle's rate divided by exp(−barrier/kT), so it includes the zero-point energy, which the barrier leaves out. Every method's rate has r²SCAN's prefactor, in which any other mode within 15 cm⁻¹ of zero counts as 15. The modes are the whole cell's, at the lower cutoff. Structures and charges are r²SCAN's. A way that was still unjoined after a few rounds of NEBs was dropped, unless those put it under every joined hop, in which case more were run. In, Ga and Zn count as bonded to O, F or N within 2.65, 2.35 and 2.5 Å, and to Cl within 0.35 more. Two anions are bonded within 2.1 Å, or 2.3 with Cl. A metal's count of O leaves out an added O₂. Its bond to O is broken or made if it passes that length by 0.15 Å on both sides.", "film's_making": "The film is modelled by 8 cubic, periodic and stoichiometric cells of 168 atoms, with no surface and no hydrogen of their own. A learned potential cooled each from a melt, at 10 K/ps from 1,900 to 700 K, at no pressure. r²SCAN relaxed the cells to zero pressure, though a cube keeps a shear stress of about 1 GPa, and aged them: it put a vacancy (neutral, and +2) or a proton at each O, or a hydride beside each metal atom, relaxed, undid that and relaxed again, and kept any form that was over 0.04 eV lower with no O–O or metal–metal bond. A wider search can still find lower ones. A sputtered or ALD film isn't made so, and its structure may differ.", "known_errors": "At 14 sites of seven such defects in two compositions, r²SCAN's search was repeated with about twice the starts and paths. Two, of F and Cl in an O's place, found lower starts and hadn't ended. Of the others' 14 lowest barriers, eight stayed within 0.05 eV, and six fell, by 3 to 23%, so a lower hop is often missed. Converged again in cells four times as large, in r²SCAN at the lower cutoff, 13 barriers moved by 0.06 eV (root mean square; 4% of their mean), and one of them by about 20%. Another, which moves 26 atoms, didn't converge there. At the same structures, 94 r²SCAN barriers, none of them O₂'s, differed in VASP by 0.05 eV (root mean square; 4% of their mean), and the oxide ion's by 9%. Against the RPA at the same structures, 131 barriers of F, Cl, N₂ and the oxide ion differed by 8% in r²SCAN, 4% in HSE06, 5% in DD-PBE0 and 14% in HISS (root mean squares, over their mean of 1.3 eV). These defects' prefactors weren't tested, and nor was the harmonic approximation.", "lab_check": "We know of no measured barrier or rate that is surely this defect's, so these values are unchecked.", "cell": {"atoms": "In42 Ga14 Zn14 O98", "side_Å": 13.0, "film's_density_g/cm³": 6.27}, "site": "cell 3, site 136 (In3Ga), an O that was chosen at random, apart from its cell's others", "charges": [{"charge": "+1", "start": {"it_is": "a fluoride ion", "its_anions": [{"atom": "F", "its_metals_(and_how_many_O_each_has)": "Ga at 1.97 Å (4 O), In at 2.29 Å (5 O), In at 2.52 Å (4 O), In at 2.61 Å (5 O)", "Bader_charge_e": -0.81}]}, "search": "36 relaxations at neighbouring places, 28 NEBs and 26 saddles, some of which may be the same", "hops": [{"hop": "F moves to another place", "its_move_Å": 3.01, "its_metals": {"kept": "In2", "lost": "InGa", "gained": "In"}, "from_its_site_at_the_start_and_the_end_Å": [0.1, 3.0], "an_O_ends_within_1_Å_of_where_it_was": false, "saddles_on_the_way": 1, "film's_change": {"furthest_move": "F by 3.01 Å", "move_over_0.5_Å": "1 F, 4 O, 2 In, 1 Ga and 1 Zn", "bonds_broken": "3 In–O", "bonds_made": "4 In–O, 1 Ga–O and 1 Zn–O"}, "saddle": {"its_unstable_mode_moves_most": "F", "its_anions": [{"atom": "F", "its_metals_(and_how_many_O_each_has)": "In at 2.04 Å (4 O), In at 2.13 Å (5 O), In at 2.24 Å (5 O)", "Bader_charge_e": -0.78}], "atoms_within_3.5_Å_of_the_moving_F_xyz": "F 0.00 0.00 0.00; In -1.39 -1.29 0.75; In 2.03 0.48 0.47; In -0.91 1.62 -1.25; O 1.10 2.11 -0.50; O -2.45 0.32 -0.25; O 1.86 -1.63 0.47; O -1.88 -2.25 -0.97; O 1.82 0.33 2.56; O -1.11 0.32 -3.02; O -1.64 2.97 0.41; O -0.65 -2.67 2.05", "imaginary_wavenumber_cm⁻¹": 120}, "end": {"it_is": "a fluoride ion", "its_anions": [{"atom": "F", "its_metals_(and_how_many_O_each_has)": "In at 2.16 Å (4 O), In at 2.21 Å (5 O), In at 2.27 Å (5 O)", "Bader_charge_e": -0.77}]}, "end_over_the_start_eV": {"r²SCAN": 2.17, "HSE06": 2.19, "DD-PBE0": 2.2, "HISS": 2.27, "HSE06, relaxed": 2.2}, "barrier_eV": {"r²SCAN": 2.33, "HSE06": 2.32, "DD-PBE0": 2.33, "HISS": 2.37, "HSE06, relaxed": 2.34}, "barrier's_range_across_methods": {"eV": 0.04, "percent_of_their_mean": 2}, "zero-point_change_eV": 0.02, "rates": {"100 °C": {"prefactor_THz": 0.62, "log10_of_the_rate_per_second": {"r²SCAN": -19.6, "HSE06": -19.6, "DD-PBE0": -19.6, "HISS": -20.2, "HSE06, relaxed": -19.8}, "range_in_decades": 0.6}, "250 °C": {"prefactor_THz": 0.71, "log10_of_the_rate_per_second": {"r²SCAN": -10.6, "HSE06": -10.5, "DD-PBE0": -10.6, "HISS": -10.9, "HSE06, relaxed": -10.7}, "range_in_decades": 0.4}, "400 °C": {"prefactor_THz": 0.75, "log10_of_the_rate_per_second": {"r²SCAN": -5.6, "HSE06": -5.5, "DD-PBE0": -5.5, "HISS": -5.8, "HSE06, relaxed": -5.6}, "range_in_decades": 0.3}}}], "barriers_of_the_other_hops_that_were_found,_in_r²SCAN_at_the_lower_cutoff_eV": [2.45, 2.59, 2.69, 2.77, 3.25], "notes": ["While its hops were searched, it settled 0.12 eV under the first search's lowest form, in r²SCAN, and they start from there.", "r²SCAN's search also met a minimum 0.61 eV under the start, with the defect 2.9 Å away and 6 of the atoms moved by over 0.5 Å."]}], "note_on_the_runs": "A run of rough relaxations has up to four, with the time of all and the steps of the longest.", "run_times": ["rough r²SCAN relaxations of a search, in our DFT code, 10 runs (168 atoms): 340 to 1,764 s each on 4 vCPUs (AMD EPYC, Intel Xeon).", "rough r²SCAN bands, with their saddles and descents, in our DFT code, 28 runs (168 atoms): 261 to 5,555 s each on 4 vCPUs (AMD EPYC, Intel Xeon).", "r²SCAN saddle search and single point, in our DFT code (168 atoms): 268 s on 8 vCPUs (AMD EPYC).", "single points in HSE06, DD-PBE0, HISS, with the search for lower states, in our DFT code, 2 runs (168 atoms): 45 to 46 s each on one H100.", "HSE06 saddle search and single point, in our DFT code (168 atoms): 36 s on one H100.", "r²SCAN relaxation and single point, in our DFT code (168 atoms): 189 s on 8 vCPUs (AMD EPYC).", "HSE06 relaxation and single point, in our DFT code (168 atoms): 34 s on one H100.", "the whole cell's rough r²SCAN force constants, by finite differences, in our DFT code, 2 runs (168 atoms): 206 to 238 s each on one H100."]}